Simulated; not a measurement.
{"series": "Pairs of O on a site of As with a defect on a site of Ga in zinc-blende GaAs, at the charge +1", "what_changes": "the partner", "about": "These values are gathered from the members' own records, and the series may have further members that aren't given here. A pair of members is compared in the methods that have both. The methods disagree on it if two put it in opposite orders, each by more than any stated margin, and it's otherwise too close to tell if one is within that margin. Signs are counted likewise. A percentage is null where the mean size is within the margin. Agreement between methods doesn't show that they're right.", "quantities": [{"quantity": "the relaxation volume with the Fermi level tied to the conduction band's edge, in Å³", "methods_and_checks": ["Plane-wave PAW DFT, from supercells' stresses, with each method on its own lattice. Against measurements, and as a share of their mean size, HSE06 missed the volumes of 12 dopants in Si, Ge, GaAs and diamond by 20% on average, the pressure shifts of 16 levels in Si, Ge, GaAs and InP by 19%, and the traceless dipoles of 6 defects in Si and diamond by 26%, with every clear sign right. Most of those levels' shifts are largely the band's own. No other host was checked, and so no oxide or nitride."], "members": [{"member": "As on a site of Ga", "HSE06": 2.5, "DD-r²SCAN": 2.7, "r²SCAN": 2.6}, {"member": "B on a site of Ga", "HSE06": 12.7, "DD-r²SCAN": 11.6, "r²SCAN": 11.0}], "agreement": {"margin": 0.7, "all methods": {"on_each_member's_sign": {"agree": 2, "disagree": 0}, "on_each_pair's_order": {"agree": 1, "disagree": 0}}, "DD-r²SCAN against HSE06": {"on_each_member's_sign": {"agree": 2, "disagree": 0}, "on_each_pair's_order": {"agree": 1, "disagree": 0}, "mean_difference": -0.45, "mean_absolute_difference_as_percent_of_the_mean_size": 8.6, "mean_absolute_difference_in_changes_between_members_as_percent_of_their_mean_size": 12.7}, "r²SCAN against HSE06": {"on_each_member's_sign": {"agree": 2, "disagree": 0}, "on_each_pair's_order": {"agree": 1, "disagree": 0}, "mean_difference": -0.8, "mean_absolute_difference_as_percent_of_the_mean_size": 11.8, "mean_absolute_difference_in_changes_between_members_as_percent_of_their_mean_size": 17.6}}}]}